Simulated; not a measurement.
{"series": "The ideal strength of diamond-cubic crystals in tension along [2 2 1]", "what_changes": "the crystal", "about": "These values are gathered from the members' own records, and the series may have further members that aren't given here. A pair of members is compared in the methods that have both. The methods disagree on it if two put it in opposite orders, each by more than any stated margin, and it's otherwise too close to tell if one is within that margin. Signs are counted likewise. A percentage is null where the mean size is within the margin. Agreement between methods doesn't show that they're right.", "quantities": [{"quantity": "the peak stress, in GPa", "methods_and_checks": ["The ideal strength is the first peak of the true stress against the engineering strain, along a path that keeps the cell's periodicity and the symmetry that the load leaves. It is an upper bound for a crystal with no defects, and real ones usually fail far below it. Each functional followed its own path in VASP 6.6.1 (a patched build), but any value of HSE06's is an estimate from a single point. On the cases calculated so far, the main method missed its check against published measurements, most of them taken from abstracts or at second hand: the limit in tension should be at least the strength of the best whiskers, nanowires and sheets, and was 2.4 times that at the median of 31 axes. But it was over 10% below in 5, mostly fcc metals along [1 1 0], whose measurements are themselves doubtful. Over all, the order was right in 84% of the pairs whose measurements differ by over 30%."], "members": [{"member": "diamond-cubic C", "r2SCAN": 91.0, "PBEsol": 93.1, "RPBE": 83.5, "HSE06": 103.5}, {"member": "diamond-cubic Si", "r2SCAN": 22.2, "PBEsol": 18.7, "RPBE": 19.1, "HSE06": 23.4}, {"member": "diamond-cubic Ge", "note": "HSE06's estimate is rough, since on its coarser k-mesh the same estimate of r²SCAN's own stress is 6% off.", "r2SCAN": 14.4, "PBEsol": 12.2, "RPBE": 11.0, "HSE06": 14.8}], "agreement": {"margin": 0.2, "all methods": {"on_each_member's_sign": {"agree": 3, "disagree": 0}, "on_each_pair's_order": {"agree": 3, "disagree": 0}}, "PBEsol against r2SCAN": {"on_each_member's_sign": {"agree": 3, "disagree": 0}, "on_each_pair's_order": {"agree": 3, "disagree": 0}, "mean_difference": -1.2, "mean_absolute_difference_as_percent_of_the_mean_size": 6.1, "mean_absolute_difference_in_changes_between_members_as_percent_of_their_mean_size": 7.3}, "RPBE against r2SCAN": {"on_each_member's_sign": {"agree": 3, "disagree": 0}, "on_each_pair's_order": {"agree": 3, "disagree": 0}, "mean_difference": -4.67, "mean_absolute_difference_as_percent_of_the_mean_size": 11.0, "mean_absolute_difference_in_changes_between_members_as_percent_of_their_mean_size": 5.7}, "HSE06 against r2SCAN": {"on_each_member's_sign": {"agree": 3, "disagree": 0}, "on_each_pair's_order": {"agree": 3, "disagree": 0}, "mean_difference": 4.7, "mean_absolute_difference_as_percent_of_the_mean_size": 11.1, "mean_absolute_difference_in_changes_between_members_as_percent_of_their_mean_size": 15.8}}}, {"quantity": "the strain at the peak, in per cent", "methods_and_checks": ["The ideal strength is the first peak of the true stress against the engineering strain, along a path that keeps the cell's periodicity and the symmetry that the load leaves. It is an upper bound for a crystal with no defects, and real ones usually fail far below it. Each functional followed its own path in VASP 6.6.1 (a patched build), but any value of HSE06's is an estimate from a single point. On the cases calculated so far, the main method missed its check against published measurements, most of them taken from abstracts or at second hand: the limit in tension should be at least the strength of the best whiskers, nanowires and sheets, and was 2.4 times that at the median of 31 axes. But it was over 10% below in 5, mostly fcc metals along [1 1 0], whose measurements are themselves doubtful. Over all, the order was right in 84% of the pairs whose measurements differ by over 30%."], "members": [{"member": "diamond-cubic C", "r2SCAN": 13.8, "PBEsol": 13.9, "RPBE": 13.2}, {"member": "diamond-cubic Si", "r2SCAN": 22.5, "PBEsol": 20.0, "RPBE": 22.5}, {"member": "diamond-cubic Ge", "note": "HSE06's estimate is rough, since on its coarser k-mesh the same estimate of r²SCAN's own stress is 6% off.", "r2SCAN": 20.0, "PBEsol": 17.5, "RPBE": 20.0}], "agreement": {"margin": 2.0, "all methods": {"on_each_member's_sign": {"agree": 3, "disagree": 0}, "on_each_pair's_order": {"agree": 3, "disagree": 0}}, "PBEsol against r2SCAN": {"on_each_member's_sign": {"agree": 3, "disagree": 0}, "on_each_pair's_order": {"agree": 3, "disagree": 0}, "mean_difference": -1.63, "mean_absolute_difference_as_percent_of_the_mean_size": 9.1, "mean_absolute_difference_in_changes_between_members_as_percent_of_their_mean_size": 29.9}, "RPBE against r2SCAN": {"on_each_member's_sign": {"agree": 3, "disagree": 0}, "on_each_pair's_order": {"agree": 3, "disagree": 0}, "mean_difference": -0.2, "mean_absolute_difference_as_percent_of_the_mean_size": 1.1, "mean_absolute_difference_in_changes_between_members_as_percent_of_their_mean_size": 6.9}}}]}